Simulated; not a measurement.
{"series": "Adsorption of Si(OEt)4 on monoclinic ZrO₂(-111)", "what_changes": "how the surface is ended", "about": "These values are gathered from the members' own records, and the series may have further members that aren't given here. A pair of members is compared in the methods that have both. The methods disagree on it if two put it in opposite orders, each by more than any stated margin, and it's otherwise too close to tell if one is within that margin. Signs are counted likewise. A percentage is null where the mean size is within the margin. Agreement between methods doesn't show that they're right.", "quantities": [{"quantity": "adsorption energy, in eV", "methods_and_checks": ["Plane-wave PAW DFT, with one adsorbate in a periodic slab's cell. A learned potential proposed the poses, r²SCAN+rVV10 relaxed the best, and the other functionals took its lowest structure, which they relaxed again on metals and left as it was elsewhere, so another form may be lower in them. Each value is for the lowest structure found in which the adsorbate stays whole, counted from the clean slab and the free adsorbate, and is negative for binding. A member that reacted in every start, or in effect in its lowest structure, is missing. Reactions weren't searched for and no barrier was calculated, so a member with no remark on a lower product may be only metastable too. Members can also differ in their cell, as each one's coverage shows, and unlike surfaces in their slab's thickness and in how fully they're ended."], "members": [{"member": "bare monoclinic ZrO₂(-111)", "note": "0.8 per nm²; O bonded to the surface's Zr at 2.26 Å; its class is unchecked against measurements", "r²SCAN+rVV10": -3.19, "rev-vdW-DF2": -2.74, "RPBE-D3": -2.48, "HSE06-D3": -3.46, "ωB97M-V": -3.42}, {"member": "fluorinated monoclinic ZrO₂(-111), with 18.0 F per nm²", "note": "0.8 per nm²; O bonded to the surface's Zr at 2.29 Å, with 2 Zr–O and 5 Zr–F bonds of the slab opened; counted from a metastable form of the clean slab; its class is unchecked against measurements", "r²SCAN+rVV10": -1.64, "rev-vdW-DF2": -1.77, "HSE06-D3": -1.97, "ωB97M-V": -1.69}, {"member": "hydroxylated monoclinic ZrO₂(-111), with 4.5 bridging OH per nm²", "note": "0.8 per nm²; O bonded to the surface's Zr at 2.30 Å, hydrogen-bonded, with 1 Zr–O bond of the slab opened; its class is unchecked against measurements", "r²SCAN+rVV10": -2.55, "rev-vdW-DF2": -2.09, "RPBE-D3": -1.87, "HSE06-D3": -2.7, "ωB97M-V": -2.75}]}]}